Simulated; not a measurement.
{"material": "4H SiC(10-10) on R-3m RbHoO₂(0001)", "family": "junctions of semiconductors and insulators", "design": {"substrate": "RbHoO2", "film": "SiC 4H", "fit": 1}, "method": "One abrupt interface between two stoichiometric slabs in vacuum, at 0 K, with the film strained to the substrate. Indices are on the axes of each space group's standard setting. Each crystal was relaxed beforehand in r²SCAN+rVV10 in VASP. The learned potential PET-MAD ranked its faces and endings, and with D3 chose the arrangement, and but for magnetic metals and some other magnets set the film's thinning and inner displacements and each slab's far face, which DFT holds as they are. r²SCAN+rVV10 in our DFT code (PAW, 480 eV, dipole correction) relaxed up to 6 Å on each side of the interface, and the same atoms of each slab alone, for up to three pairs of endings. The values are those of the pair with the highest work of separation less the cost of its two cuts, which is the potential's less what the bare slabs gain in DFT. Band edges are those of the unstrained bulk crystals in HSE06, plus any spin–orbit shift from r²SCAN in VASP, lined up by the atoms' potentials in each slab's middle, and followed to the interface along any field there.", "check_against_measurements": {"summary": "The valence offsets were compared with published measurements on 103 pairs, whatever face was measured, and the conduction offsets on 40, many of them derived from measured gaps. They were 0.91 and 0.93 eV off (root mean square). Half of the valence offsets were within 0.38 eV, but 19 missed by over 1 eV, and the worst by 3.9 eV. Sorted afterwards, those with a face that is said to be made neutral by a partly filled plane, or with a warning of a field, did no better than predicting no change, and those with a gap of over 6 eV were about 1.2 eV off. The work and the dipole are unchecked. About a fifth of the library was added after this comparison: most of its magnets, ordered alloys and semimetals, every crystal of over 24 atoms, and those with Pr, Nd or a noble gas.", "properties": {"valence offset": {"bar": "missed, with a mean error in a change of 0.92 eV, against a bar of 0.35 and 1.76 for predicting no change", "least_change_taken_as_resolved": "0.95 eV"}, "conduction offset": {"bar": "missed, with a mean error in a change of 0.70 eV, against a bar of 0.35 and 1.42 for predicting no change", "least_change_taken_as_resolved": "0.95 eV"}}}, "known_limit": "Where our DFT code holds a lanthanide's 4f shell in the core, it uses pslibrary's PAW files with an added f projector. That projector was set by agreement with VASP, so a repeat in VASP isn't wholly independent.", "warnings": ["The 4f electrons of Ho are held in the core, as for a trivalent atom, by pslibrary's PAW files with an added f projector that was set by agreement with VASP.", "Nothing tests how far the two crystals would react in time, or whether this interface could be grown. Other faces, endings or oxygen contents can give very different values."], "caution": "Some of these results are doubtful; see the notes after them.", "substrate": {"formula": "RbHoO2", "space_group": "R-3m", "lattice_lengths_A": [3.446, 3.446, 19.424], "face": "(0001)", "cells_in_the_ending": 2, "outer_planes_before_relaxing": "Rb, O₂ at 2.1 Å", "on_the_relaxed_bare_face": "each element's outermost atom lies at a depth of 0.0 Å for Rb, 1.8 Å for O and 2.9 Å for Ho", "hse06_gap_eV": 5.06, "r2scan_rvv10_gap_without_spin_orbit_coupling_eV": 4.07, "spin_orbit_coupling_included": true, "bare_ionisation_energy_eV": 2.06, "bare_electron_affinity_eV": -3.01}, "film": {"formula": "SiC", "space_group": "P6_3mc (4H)", "lattice_lengths_A": [3.074, 3.074, 10.063], "face": "(10-10)", "cells_in_the_ending": 1, "outer_planes_before_relaxing": "SiC, Si₂C₂ at 0.9 Å, SiC at 1.8 Å, SiC at 2.7 Å", "on_the_relaxed_bare_face": "each element's outermost atom lies at a depth of 0.0 Å for C and 0.1 Å for Si", "note": "The lattice lengths are the unstrained crystal's, and the bare levels the strained film's.", "hse06_gap_eV": 3.14, "r2scan_rvv10_gap_without_spin_orbit_coupling_eV": 2.57, "spin_orbit_coupling_included": false, "bare_ionisation_energy_eV": 6.46, "bare_electron_affinity_eV": 3.32}, "fit": "2 cells of SiC(10-10) on 6 of RbHoO₂(0001), with [1-210] along [1-100], in 61.7 Å² and 184 atoms; the film is strained by +2.7% and −2.9% in the plane and +0.4% along its normal", "values": {"valence_offset_eV": -0.92, "conduction_offset_eV": -2.84, "work_of_separation_J_per_m2": 0.45, "shortest_distance_across_A": 3.46, "interface_dipole_eV": 3.48, "alignment": "staggered (type II), with the lower conduction edge in SiC and the higher valence edge in RbHoO₂"}, "standard_errors": {}, "definitions": {"valence_offset_eV": "The film's valence edge less the substrate's.", "conduction_offset_eV": "The film's conduction edge less the substrate's.", "work_of_separation_J_per_m2": "The energy to part the interface into two relaxed slabs, with the film still strained.", "shortest_distance_across_A": "The shortest distance between an atom of the substrate and one of the film.", "interface_dipole_eV": "How far joining raises the film's levels against the substrate's, from where a common vacuum level puts them."}, "search": ["the learned potential PET-MAD, with D3's dispersion, relaxed 32 placings, and has a work of separation of 0.74 J/m² for this one", "RbHoO₂(0001) is made neutral by a partly filled outer plane, and ends, before relaxing and in 2 cells of its face, in Rb, O₂ at 2.1 Å", "SiC ends, before relaxing and in one cell of its face, in SiC, Si₂C₂ at 0.9 Å, SiC at 1.8 Å, SiC at 2.7 Å", "the potential has no spin, and was given Y in place of Ho"], "other_endings": [], "bonding": "shortest distance across 3.46 Å (C–Rb, the film's atom first); contacts within 1.17 times their covalent radii and 0.7 Å of both atoms' shortest: C–Rb 1.6 per nm² at 3.46 Å, Si–Rb 6.5 per nm² at 3.53–3.77 Å", "structure": {"cell_A": [[-5.168, -2.984, 0.0], [5.168, -8.952, 0.0], [0.0, 0.0, 53.76]], "symbols": "Rb O O Ho Ho O O Rb Rb O O Ho Ho O O Rb Rb O O Ho Ho O O Rb Rb O O Ho Ho O O Rb Rb O O Ho Ho O O Rb Rb O O Ho Ho O O Rb Rb O O Ho Ho O O Rb Rb O O Ho Ho O O Rb Rb O O Ho Ho O O Rb Si C Si Si C C Si C Si C Si Si C C Si C Si C Si Si C C Si C Si C Si Si C C Si C Si C Si Si C C Si C Si C Si Si C C Si C Si C Si Si C C Si C Si C Si Si C C Si C Si C Si Si C C Si C Si C Si Si C C Si C Si C Si Si C C Si C Si C Si Si C C Si C Si C Si Si C C Si C Si C Si Si C C Si C", "substrate_atoms": 72, "positions_from_the_learned_potential_A": [[-0.13, -6.04, 7.05], [-1.68, -6.94, 9.0], [1.66, -7.0, 8.89], [1.73, -4.97, 9.99], [-0.02, -7.96, 10.14], [0.02, -5.95, 11.27], [3.41, -5.99, 11.22], [1.72, -6.96, 13.32], [-1.72, -6.96, 13.32], [-0.0, -7.96, 15.42], [1.72, -4.97, 15.42], [-1.72, -8.95, 16.55], [-0.0, -5.97, 16.55], [1.72, -6.96, 17.69], [-1.72, -6.96, 17.69], [1.72, -4.97, 19.79], [-0.0, -7.96, 19.79], [-0.03, -5.97, 21.8], [-1.71, -8.93, 21.82], [-1.74, -6.97, 23.08], [1.72, -6.96, 23.0], [1.67, -4.98, 24.08], [0.04, -7.93, 24.15], [-0.05, -5.68, 26.11], [-1.85, -3.06, 7.05], [-3.41, -3.95, 9.0], [-0.07, -4.01, 8.89], [0.0, -1.98, 9.99], [-1.74, -4.98, 10.14], [-1.7, -2.97, 11.27], [1.68, -3.0, 11.22], [-0.0, -3.98, 13.32], [-3.45, -3.98, 13.32], [-1.72, -4.97, 15.42], [-0.0, -1.99, 15.42], [-3.45, -5.97, 16.55], [-1.72, -2.98, 16.55], [-0.0, -3.98, 17.69], [-3.45, -3.98, 17.69], [-0.0, -1.99, 19.79], [-1.72, -4.97, 19.79], [-1.72, -2.98, 21.75], [-3.44, -5.97, 21.78], [-3.44, -3.97, 22.94], [-0.0, -3.96, 23.01], [0.02, -1.96, 24.05], [-1.75, -4.95, 24.11], [-3.79, -4.07, 26.28], [1.59, -9.03, 7.05], [0.04, -9.92, 9.0], [3.38, -9.98, 8.89], [3.45, -7.95, 9.99], [1.71, -10.95, 10.14], [1.74, -8.94, 11.27], [5.13, -8.97, 11.22], [3.45, -9.95, 13.32], [-0.0, -9.95, 13.32], [1.72, -10.94, 15.42], [3.45, -7.96, 15.42], [-0.0, -11.94, 16.55], [1.72, -8.95, 16.55], [3.45, -9.95, 17.69], [-0.0, -9.95, 17.69], [3.45, -7.96, 19.79], [1.72, -10.94, 19.79], [1.7, -8.96, 21.79], [0.0, -11.92, 21.78], [-0.02, -9.95, 23.08], [-1.71, -1.0, 22.99], [3.42, -7.99, 24.06], [-3.44, -2.01, 24.1], [2.02, -9.11, 26.07], [0.48, -3.17, 46.64], [1.33, -4.65, 46.71], [0.44, -6.09, 46.07], [-2.17, -1.57, 45.78], [1.34, -7.66, 45.84], [-1.26, -3.15, 46.06], [2.95, -7.47, 45.11], [3.94, -9.17, 45.03], [-3.44, -5.34, 44.13], [-2.51, -6.96, 44.17], [1.7, -5.3, 43.29], [-0.89, -0.81, 43.23], [2.66, -6.96, 43.25], [0.07, -2.46, 43.29], [1.69, -8.25, 42.37], [2.66, -9.94, 42.36], [0.41, -3.06, 41.5], [1.37, -4.73, 41.51], [0.41, -6.04, 40.6], [-2.17, -1.57, 40.58], [1.37, -7.7, 40.59], [-1.21, -3.23, 40.59], [2.99, -7.53, 39.68], [3.96, -9.2, 39.68], [-3.46, -5.3, 38.83], [-2.5, -6.96, 38.84], [1.7, -5.3, 37.93], [-0.88, -0.82, 37.91], [2.66, -6.96, 37.92], [0.08, -2.48, 37.92], [1.7, -8.28, 37.01], [2.66, -9.95, 37.0], [0.41, -3.06, 36.15], [1.37, -4.73, 36.16], [0.41, -6.04, 35.25], [-2.17, -1.57, 35.24], [1.37, -7.7, 35.24], [-1.21, -3.23, 35.25], [2.99, -7.53, 34.34], [3.96, -9.2, 34.33], [-3.48, -5.28, 33.47], [-2.51, -6.96, 33.48], [1.69, -5.28, 32.59], [-0.88, -0.83, 32.55], [2.65, -6.94, 32.56], [0.08, -2.48, 32.57], [1.73, -8.32, 31.72], [2.66, -9.94, 31.67], [0.39, -3.0, 30.71], [1.36, -4.71, 30.8], [-2.16, -7.54, 30.09], [-4.72, -3.12, 29.79], [-1.25, -9.13, 29.81], [-3.82, -4.69, 29.93], [3.08, -7.68, 29.31], [3.93, -9.15, 29.07], [-2.11, -4.66, 46.64], [-1.25, -6.14, 46.71], [-2.14, -7.58, 46.07], [-4.75, -3.06, 45.78], [-1.24, -9.15, 45.84], [-3.84, -4.64, 46.06], [0.37, -8.96, 45.11], [1.36, -10.67, 45.03], [-0.85, -3.85, 44.13], [0.08, -5.46, 44.17], [-0.88, -6.79, 43.29], [-3.47, -2.3, 43.23], [0.07, -8.45, 43.25], [-2.52, -3.95, 43.29], [-0.9, -9.74, 42.37], [0.08, -11.43, 42.36], [-2.17, -4.55, 41.5], [-1.21, -6.22, 41.51], [-2.17, -7.54, 40.6], [-4.76, -3.06, 40.58], [-1.22, -9.2, 40.59], [-3.8, -4.72, 40.59], [0.41, -9.03, 39.68], [1.37, -10.69, 39.68], [-0.88, -3.8, 38.83], [0.08, -5.47, 38.84], [-0.88, -6.79, 37.93], [-3.47, -2.31, 37.91], [0.08, -8.45, 37.92], [-2.51, -3.97, 37.92], [-0.88, -9.77, 37.01], [0.08, -11.44, 37.0], [-2.17, -4.55, 36.15], [-1.21, -6.22, 36.16], [-2.17, -7.54, 35.25], [-4.76, -3.06, 35.24], [-1.22, -9.2, 35.24], [-3.8, -4.72, 35.25], [0.41, -9.03, 34.34], [1.37, -10.69, 34.33], [-0.9, -3.78, 33.47], [0.08, -5.46, 33.48], [-0.89, -6.77, 32.6], [-3.46, -2.32, 32.55], [0.07, -8.43, 32.56], [-2.51, -3.98, 32.58], [-0.85, -9.82, 31.74], [0.08, -11.43, 31.67], [-2.22, -4.5, 30.72], [-1.21, -6.19, 30.81], [0.39, -6.01, 29.86], [-2.15, -1.62, 29.79], [1.35, -7.67, 29.87], [-1.25, -3.19, 29.99], [0.5, -9.17, 29.32], [1.34, -10.65, 29.06]], "relaxed_positions_A": [[-0.13, -6.04, 7.05], [-1.68, -6.94, 9.0], [1.66, -7.0, 8.89], [1.73, -4.97, 9.99], [-0.02, -7.96, 10.14], [0.02, -5.95, 11.27], [3.41, -5.99, 11.22], [1.72, -6.96, 13.32], [-1.72, -6.96, 13.32], [0.0, -7.96, 15.42], [1.72, -4.97, 15.42], [-1.72, -8.95, 16.55], [0.0, -5.97, 16.55], [1.72, -6.96, 17.69], [-1.72, -6.96, 17.69], [1.72, -4.97, 19.79], [0.0, -7.96, 19.79], [-0.02, -5.97, 21.88], [-1.7, -8.93, 21.91], [-1.73, -6.97, 23.11], [1.72, -6.95, 23.01], [1.67, -4.98, 24.1], [0.06, -7.92, 24.18], [-0.02, -5.67, 26.09], [-1.85, -3.06, 7.05], [-3.41, -3.95, 9.0], [-0.07, -4.01, 8.89], [0.0, -1.98, 9.99], [-1.74, -4.98, 10.14], [-1.7, -2.97, 11.27], [1.68, -3.0, 11.22], [0.0, -3.98, 13.32], [-3.45, -3.98, 13.32], [-1.72, -4.97, 15.42], [0.0, -1.99, 15.42], [-3.45, -5.97, 16.55], [-1.72, -2.98, 16.55], [0.0, -3.98, 17.69], [-3.45, -3.98, 17.69], [0.0, -1.99, 19.79], [-1.72, -4.97, 19.79], [-1.71, -2.98, 21.83], [-3.42, -5.97, 21.87], [-3.42, -3.97, 22.98], [0.0, -3.95, 23.02], [0.03, -1.96, 24.06], [-1.72, -4.95, 24.13], [-3.9, -4.05, 26.3], [1.59, -9.03, 7.05], [0.04, -9.92, 9.0], [3.38, -9.98, 8.89], [3.45, -7.95, 9.99], [1.71, -10.95, 10.14], [1.74, -8.94, 11.27], [5.13, -8.97, 11.22], [3.45, -9.95, 13.32], [0.0, -9.95, 13.32], [1.72, -10.94, 15.42], [3.45, -7.96, 15.42], [0.0, -11.94, 16.55], [1.72, -8.95, 16.55], [3.45, -9.95, 17.69], [0.0, -9.95, 17.69], [3.45, -7.96, 19.79], [1.72, -10.94, 19.79], [1.71, -8.96, 21.87], [0.01, -11.91, 21.86], [-0.01, -9.95, 23.09], [-1.7, -1.0, 23.0], [3.42, -7.99, 24.07], [-3.43, -2.0, 24.12], [1.98, -9.07, 26.03], [0.47, -3.19, 46.6], [1.32, -4.67, 46.66], [0.43, -6.11, 46.02], [-2.18, -1.59, 45.74], [1.33, -7.68, 45.8], [-1.27, -3.17, 46.01], [2.94, -7.49, 45.06], [3.94, -9.19, 44.99], [-3.44, -5.36, 44.09], [-2.52, -6.98, 44.13], [1.69, -5.32, 43.24], [-0.89, -0.83, 43.18], [2.65, -6.98, 43.21], [0.06, -2.48, 43.25], [1.68, -8.27, 42.32], [2.65, -9.96, 42.31], [0.4, -3.08, 41.46], [1.37, -4.75, 41.46], [0.4, -6.06, 40.56], [-2.18, -1.59, 40.54], [1.36, -7.72, 40.55], [-1.22, -3.25, 40.55], [2.99, -7.56, 39.64], [3.95, -9.22, 39.63], [-3.47, -5.32, 38.78], [-2.51, -6.98, 38.79], [1.7, -5.32, 37.88], [-0.89, -0.84, 37.87], [2.65, -6.98, 37.87], [0.07, -2.5, 37.87], [1.69, -8.3, 36.97], [2.66, -9.97, 36.96], [0.4, -3.08, 36.11], [1.37, -4.75, 36.12], [0.4, -6.06, 35.21], [-2.18, -1.59, 35.19], [1.36, -7.72, 35.2], [-1.22, -3.25, 35.2], [2.99, -7.56, 34.29], [3.95, -9.22, 34.28], [-3.48, -5.3, 33.42], [-2.51, -6.98, 33.44], [1.68, -5.31, 32.55], [-0.89, -0.85, 32.51], [2.64, -6.96, 32.51], [0.07, -2.5, 32.52], [1.71, -8.33, 31.64], [2.66, -9.97, 31.61], [0.38, -3.0, 30.67], [1.33, -4.7, 30.77], [-2.19, -7.54, 30.08], [-4.74, -3.12, 29.76], [-1.28, -9.13, 29.77], [-3.82, -4.71, 29.85], [3.05, -7.67, 29.21], [3.91, -9.15, 29.04], [-2.12, -4.68, 46.6], [-1.26, -6.16, 46.66], [-2.15, -7.6, 46.02], [-4.76, -3.08, 45.74], [-1.25, -9.17, 45.8], [-3.85, -4.66, 46.01], [0.36, -8.98, 45.06], [1.35, -10.69, 44.99], [-0.86, -3.87, 44.09], [0.07, -5.48, 44.13], [-0.89, -6.81, 43.24], [-3.48, -2.32, 43.18], [0.07, -8.47, 43.21], [-2.52, -3.97, 43.25], [-0.91, -9.76, 42.32], [0.07, -11.45, 42.31], [-2.18, -4.57, 41.46], [-1.22, -6.24, 41.46], [-2.18, -7.56, 40.56], [-4.77, -3.08, 40.54], [-1.22, -9.22, 40.55], [-3.81, -4.74, 40.55], [0.4, -9.05, 39.64], [1.36, -10.71, 39.63], [-0.89, -3.82, 38.78], [0.07, -5.49, 38.79], [-0.89, -6.81, 37.88], [-3.47, -2.33, 37.87], [0.07, -8.47, 37.87], [-2.51, -3.99, 37.87], [-0.89, -9.79, 36.97], [0.07, -11.46, 36.96], [-2.18, -4.57, 36.11], [-1.22, -6.24, 36.12], [-2.18, -7.56, 35.21], [-4.77, -3.08, 35.19], [-1.22, -9.22, 35.2], [-3.81, -4.74, 35.2], [0.4, -9.05, 34.29], [1.36, -10.71, 34.28], [-0.9, -3.8, 33.42], [0.07, -5.48, 33.44], [-0.89, -6.79, 32.55], [-3.47, -2.34, 32.51], [0.06, -8.46, 32.51], [-2.51, -4.0, 32.53], [-0.87, -9.83, 31.67], [0.08, -11.46, 31.61], [-2.23, -4.51, 30.67], [-1.24, -6.18, 30.77], [0.35, -5.97, 29.83], [-2.16, -1.62, 29.74], [1.31, -7.64, 29.78], [-1.24, -3.22, 29.89], [0.47, -9.16, 29.22], [1.32, -10.65, 29.04]], "largest_force_eV_per_A": 0.068}, "notes_on_the_results": {"warnings": ["Alone, the slab of RbHoO₂ has states deep in its gap, as a face that isn't fully reconstructed does. Its bare levels, the dipole and the work may therefore be far from a real surface's, and so may the line-up where the crystals hardly bond.", "Alone, the slab of SiC has states deep in its gap, as a face that isn't fully reconstructed does. Its bare levels, the dipole and the work may therefore be far from a real surface's, and so may the line-up where the crystals hardly bond.", "The joined cell has next to no gap in r²SCAN, so the offsets depend on how the states there are filled.", "The joined cell has rearranged, moving an atom of Rb in RbHoO₂ by 2.4 Å, and another search could end elsewhere.", "Alone, the slab of RbHoO₂ has rearranged, moving an atom of Rb by 2.2 Å, much as in the joined cell. Its bare levels are that slab's, and the work is measured against it."]}, "run_times": ["structure search with the learned potential PET-MAD and D3 (184 atoms): 553 s on 16 vCPUs (AMD EPYC).", "r²SCAN+rVV10 potentials and edges of a bulk crystal in our DFT code, 2 runs (4 to 8 atoms): 5 to 9 s each on 16 vCPUs (AMD EPYC).", "HSE06 band edges of a bulk crystal in our DFT code (4 atoms): 18 s on 16 vCPUs (AMD EPYC).", "HSE06 band edges of a bulk crystal in our DFT code (8 atoms): 6 s on 16 vCPUs (AMD EPYC).", "r²SCAN+rVV10 relaxation of a slab in our DFT code, 2 runs (112 to 184 atoms): 109 to 1,693 s each on 16 vCPUs (Intel Xeon).", "r²SCAN+rVV10 single point of a slab in our DFT code, 3 runs (72 to 184 atoms): 40 to 174 s each on 16 vCPUs (AMD EPYC, Intel Xeon).", "r²SCAN+rVV10 relaxation of a slab in our DFT code (72 atoms): 223 s on 16 vCPUs (Intel Xeon)."]}